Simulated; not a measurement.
{"material": "F-43m ZnTe(110) on P3₁21 Te(10-10)", "family": "junctions of semiconductors and insulators", "design": {"substrate": "Te", "film": "ZnTe", "fit": 1}, "method": "One abrupt interface between two stoichiometric slabs in vacuum, at 0 K, with the film strained to the substrate. Indices are on the axes of each space group's standard setting. Each crystal was relaxed beforehand in r²SCAN+rVV10 in VASP. The learned potential PET-MAD ranked its faces and endings, and with D3 chose the arrangement, and but for magnetic metals and some other magnets set the film's thinning and inner displacements and each slab's far face, which DFT holds as they are. r²SCAN+rVV10 in our DFT code (PAW, 480 eV, dipole correction) relaxed up to 6 Å on each side of the interface, and the same atoms of each slab alone, for up to three pairs of endings. The values are those of the pair with the highest work of separation less the cost of its two cuts, which is the potential's less what the bare slabs gain in DFT. Band edges are those of the unstrained bulk crystals in HSE06, plus any spin–orbit shift from r²SCAN in VASP, lined up by the atoms' potentials in each slab's middle, and followed to the interface along any field there.", "check_against_measurements": {"summary": "The valence offsets were compared with published measurements on 103 pairs, whatever face was measured, and the conduction offsets on 40, many of them derived from measured gaps. They were 0.91 and 0.93 eV off (root mean square). Half of the valence offsets were within 0.38 eV, but 19 missed by over 1 eV, and the worst by 3.9 eV. Sorted afterwards, those with a face that is said to be made neutral by a partly filled plane, or with a warning of a field, did no better than predicting no change, and those with a gap of over 6 eV were about 1.2 eV off. The work and the dipole are unchecked. About a fifth of the library was added after this comparison: most of its magnets, ordered alloys and semimetals, every crystal of over 24 atoms, and those with Pr, Nd or a noble gas.", "properties": {"valence offset": {"bar": "missed, with a mean error in a change of 0.92 eV, against a bar of 0.35 and 1.76 for predicting no change", "least_change_taken_as_resolved": "0.95 eV"}, "conduction offset": {"bar": "missed, with a mean error in a change of 0.70 eV, against a bar of 0.35 and 1.42 for predicting no change", "least_change_taken_as_resolved": "0.95 eV"}}}, "known_limit": "Our DFT code often warns that a k-mesh, which is shifted off Γ, lacks the crystal's symmetry. For 107 bulk crystals with that warning, the HSE06 gaps were within 0.1 eV of VASP's. Its effect on the slabs is untested.", "warnings": ["Nothing tests how far the two crystals would react in time, or whether this interface could be grown. Other faces, endings or oxygen contents can give very different values."], "substrate": {"formula": "Te", "space_group": "P3_121", "lattice_lengths_A": [4.467, 4.467, 5.95], "face": "(10-10)", "cells_in_the_ending": 1, "outer_planes_before_relaxing": "Te, Te at 1.0 Å, Te at 2.1 Å", "hse06_gap_eV": 0.41, "r2scan_rvv10_gap_without_spin_orbit_coupling_eV": 0.34, "spin_orbit_coupling_included": true, "bare_ionisation_energy_eV": 4.7, "bare_electron_affinity_eV": 4.29}, "film": {"formula": "ZnTe", "space_group": "F-43m", "lattice_lengths_A": [6.085, 6.085, 6.085], "face": "(110)", "cells_in_the_ending": 1, "outer_planes_before_relaxing": "ZnTe, ZnTe at 2.2 Å", "on_the_relaxed_bare_face": "each element's outermost atom lies at a depth of 0.0 Å for Te and 0.7 Å for Zn", "note": "The lattice lengths are the unstrained crystal's, and the bare levels the strained film's.", "hse06_gap_eV": 2.03, "r2scan_rvv10_gap_without_spin_orbit_coupling_eV": 1.83, "spin_orbit_coupling_included": true, "bare_ionisation_energy_eV": 5.37, "bare_electron_affinity_eV": 3.34}, "fit": "1 cell of ZnTe(110) on 1 of Te(10-10), with [1-10] along [1-210], in 26.6 Å² and 36 atoms; the film is strained by +3.8% and −2.2% in the plane and +0.2% along its normal", "values": {"valence_offset_eV": -0.17, "conduction_offset_eV": 1.45, "work_of_separation_J_per_m2": 0.39, "shortest_distance_across_A": 2.92, "interface_dipole_eV": 0.5, "alignment": "straddling (type I), with the lower conduction edge in Te and the higher valence edge in Te"}, "standard_errors": {}, "definitions": {"valence_offset_eV": "The film's valence edge less the substrate's.", "conduction_offset_eV": "The film's conduction edge less the substrate's.", "work_of_separation_J_per_m2": "The energy to part the interface into two relaxed slabs, with the film still strained.", "shortest_distance_across_A": "The shortest distance between an atom of the substrate and one of the film.", "interface_dipole_eV": "How far joining raises the film's levels against the substrate's, from where a common vacuum level puts them."}, "search": ["the learned potential PET-MAD, with D3's dispersion, relaxed 32 placings, and has a work of separation of 0.42 J/m² for this one", "Te ends, before relaxing and in one cell of its face, in Te, Te at 1.0 Å, Te at 2.1 Å", "ZnTe ends, before relaxing and in one cell of its face, in ZnTe, ZnTe at 2.2 Å"], "other_endings": [], "bonding": "shortest distance across 2.92 Å (Zn–Te, the film's atom first); contacts within 1.17 times their covalent radii and 0.7 Å of both atoms' shortest: Zn–Te 3.8 per nm² at 2.92 Å", "structure": {"cell_A": [[4.467, 0.0, 0.0], [0.0, 5.95, 0.0], [0.0, 0.0, 56.0]], "symbols": "Te Te Te Te Te Te Te Te Te Te Te Te Te Te Te Te Te Te Zn Te Zn Te Zn Te Zn Te Zn Te Zn Te Zn Te Zn Te Zn Te", "substrate_atoms": 18, "positions_from_the_learned_potential_A": [[2.75, 5.84, 7.48], [1.07, 1.9, 8.39], [2.82, 3.88, 9.5], [0.57, 5.94, 11.4], [3.28, 1.98, 12.41], [0.59, 3.97, 13.44], [2.83, 0.0, 15.26], [1.05, 1.98, 16.28], [2.83, 3.97, 17.31], [0.59, 0.0, 19.12], [3.28, 1.98, 20.15], [0.59, 3.97, 21.18], [2.83, 0.0, 22.99], [1.05, 1.98, 24.02], [2.81, 3.99, 25.06], [0.53, 0.12, 26.9], [3.28, 2.07, 27.88], [0.47, 4.06, 28.98], [3.89, 5.64, 47.82], [1.66, 0.84, 48.52], [1.67, 2.18, 46.26], [3.9, 3.65, 46.17], [3.9, 5.18, 44.02], [1.67, 0.69, 44.06], [1.67, 2.19, 41.89], [3.9, 3.65, 41.89], [3.9, 5.17, 39.73], [1.67, 0.67, 39.73], [1.67, 2.19, 37.58], [3.9, 3.65, 37.58], [3.9, 5.17, 35.42], [1.67, 0.67, 35.44], [1.66, 2.18, 33.28], [3.89, 3.65, 33.27], [3.91, 5.39, 31.31], [1.67, 0.82, 31.05]], "relaxed_positions_A": [[2.75, 5.84, 7.48], [1.07, 1.9, 8.39], [2.82, 3.88, 9.5], [0.57, 5.94, 11.4], [3.28, 1.98, 12.41], [0.59, 3.97, 13.44], [2.83, 0.0, 15.26], [1.05, 1.98, 16.28], [2.83, 3.97, 17.31], [0.59, 0.0, 19.12], [3.28, 1.98, 20.15], [0.59, 3.97, 21.18], [2.83, 0.0, 22.99], [1.05, 1.98, 24.02], [2.82, 3.97, 25.07], [0.55, 0.09, 26.87], [3.27, 2.04, 27.83], [0.46, 4.04, 28.96], [3.89, 5.65, 47.82], [1.66, 0.85, 48.52], [1.67, 2.19, 46.26], [3.9, 3.65, 46.16], [3.9, 5.19, 44.01], [1.67, 0.7, 44.05], [1.67, 2.2, 41.88], [3.9, 3.66, 41.88], [3.9, 5.18, 39.73], [1.67, 0.68, 39.73], [1.67, 2.2, 37.57], [3.9, 3.66, 37.57], [3.9, 5.18, 35.42], [1.67, 0.68, 35.43], [1.66, 2.19, 33.27], [3.9, 3.66, 33.26], [3.9, 5.42, 31.32], [1.67, 0.84, 31.03]], "largest_force_eV_per_A": 0.029}, "run_times": ["structure search with the learned potential PET-MAD and D3 (36 atoms): 93 s on 16 vCPUs (Intel Xeon).", "r²SCAN+rVV10 potentials and edges of a bulk crystal in our DFT code, 2 runs (2 to 3 atoms): 4 s each on 16 vCPUs (AMD EPYC).", "HSE06 band edges of a bulk crystal in our DFT code, 2 runs (2 to 3 atoms): 7 to 26 s each on 16 vCPUs (AMD EPYC, Intel Xeon).", "r²SCAN+rVV10 relaxation of a slab in our DFT code, 3 runs (18 to 36 atoms): 17 to 72 s each on 16 vCPUs (AMD EPYC, Intel Xeon).", "r²SCAN+rVV10 single point of a slab in our DFT code, 3 runs (18 to 36 atoms): 9 to 54 s each on 16 vCPUs (AMD EPYC, Intel Xeon)."]}